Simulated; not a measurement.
{"material": "Fm-3m ZrO₂(110) on P-31m Li₂ZrF₆(10-10)", "family": "junctions of semiconductors and insulators", "design": {"substrate": "Li2ZrF6", "film": "ZrO2 Fm-3m", "fit": 1}, "method": "One abrupt interface between two stoichiometric slabs in vacuum, at 0 K, with the film strained to the substrate. Indices are on the axes of each space group's standard setting. Each crystal was relaxed beforehand in r²SCAN+rVV10 in VASP. The learned potential PET-MAD ranked its faces and endings, and with D3 chose the arrangement, and but for magnetic metals and some other magnets set the film's thinning and inner displacements and each slab's far face, which DFT holds as they are. r²SCAN+rVV10 in our DFT code (PAW, 480 eV, dipole correction) relaxed up to 6 Å on each side of the interface, and the same atoms of each slab alone, for up to three pairs of endings. The values are those of the pair with the highest work of separation less the cost of its two cuts, which is the potential's less what the bare slabs gain in DFT. Band edges are those of the unstrained bulk crystals in HSE06, plus any spin–orbit shift from r²SCAN in VASP, lined up by the atoms' potentials in each slab's middle, and followed to the interface along any field there.", "check_against_measurements": {"summary": "The valence offsets were compared with published measurements on 103 pairs, whatever face was measured, and the conduction offsets on 40, many of them derived from measured gaps. They were 0.91 and 0.93 eV off (root mean square). Half of the valence offsets were within 0.38 eV, but 19 missed by over 1 eV, and the worst by 3.9 eV. Sorted afterwards, those with a face that is said to be made neutral by a partly filled plane, or with a warning of a field, did no better than predicting no change, and those with a gap of over 6 eV were about 1.2 eV off. The work and the dipole are unchecked. About a fifth of the library was added after this comparison: most of its magnets, ordered alloys and semimetals, every crystal of over 24 atoms, and those with Pr, Nd or a noble gas.", "properties": {"valence offset": {"bar": "missed, with a mean error in a change of 0.92 eV, against a bar of 0.35 and 1.76 for predicting no change", "least_change_taken_as_resolved": "0.95 eV"}, "conduction offset": {"bar": "missed, with a mean error in a change of 0.70 eV, against a bar of 0.35 and 1.42 for predicting no change", "least_change_taken_as_resolved": "0.95 eV"}}}, "known_limit": "Our DFT code often warns that a k-mesh, which is shifted off Γ, lacks the crystal's symmetry. For 107 bulk crystals with that warning, the HSE06 gaps were within 0.1 eV of VASP's. Its effect on the slabs is untested.", "warnings": ["Nothing tests how far the two crystals would react in time, or whether this interface could be grown. Other faces, endings or oxygen contents can give very different values."], "caution": "Some of these results are doubtful; see the notes after them.", "substrate": {"formula": "Li2ZrF6", "space_group": "P-31m", "lattice_lengths_A": [4.905, 4.905, 4.611], "face": "(10-10)", "cells_in_the_ending": 1, "outer_planes_before_relaxing": "LiF₂, ZrF₂ at 1.4 Å, LiF₂ at 2.8 Å", "on_the_relaxed_bare_face": "each element's outermost atom lies at a depth of 0.0 Å for F, 0.2 Å for Li and 1.4 Å for Zr", "hse06_gap_eV": 8.98, "r2scan_rvv10_gap_without_spin_orbit_coupling_eV": 7.45, "spin_orbit_coupling_included": true, "bare_ionisation_energy_eV": 10.41, "bare_electron_affinity_eV": 1.42}, "film": {"formula": "ZrO2", "space_group": "Fm-3m", "lattice_lengths_A": [5.081, 5.081, 5.081], "face": "(110)", "cells_in_the_ending": 1, "outer_planes_before_relaxing": "ZrO₂, ZrO₂ at 1.8 Å", "on_the_relaxed_bare_face": "each element's outermost atom lies at a depth of 0.0 Å for O and 0.3 Å for Zr", "note": "The lattice lengths are the unstrained crystal's, and the bare levels the strained film's.", "hse06_gap_eV": 5.0, "r2scan_rvv10_gap_without_spin_orbit_coupling_eV": 3.89, "spin_orbit_coupling_included": true, "bare_ionisation_energy_eV": 6.38, "bare_electron_affinity_eV": 1.38}, "fit": "4 cells of ZrO₂(110) on 3 of Li₂ZrF₆(10-10), with [001] along [1-210], in 67.8 Å² and 267 atoms; the film is strained by −3.5% and −3.8% in the plane and +3.2% along its normal", "values": {"valence_offset_eV": 3.89, "conduction_offset_eV": -0.1, "work_of_separation_J_per_m2": 0.99, "shortest_distance_across_A": 1.88, "interface_dipole_eV": -0.14, "alignment": "between types I and II, as the two conduction edges are nearly level"}, "standard_errors": {}, "definitions": {"valence_offset_eV": "The film's valence edge less the substrate's.", "conduction_offset_eV": "The film's conduction edge less the substrate's.", "work_of_separation_J_per_m2": "The energy to part the interface into two relaxed slabs, with the film still strained.", "shortest_distance_across_A": "The shortest distance between an atom of the substrate and one of the film.", "interface_dipole_eV": "How far joining raises the film's levels against the substrate's, from where a common vacuum level puts them."}, "search": ["the learned potential PET-MAD, with D3's dispersion, relaxed 32 placings, and has a work of separation of 1.13 J/m² for this one", "Li₂ZrF₆ ends, before relaxing and in one cell of its face, in LiF₂, ZrF₂ at 1.4 Å, LiF₂ at 2.8 Å", "ZrO₂ ends, before relaxing and in one cell of its face, in ZrO₂, ZrO₂ at 1.8 Å"], "other_endings": [], "bonding": "shortest distance across 1.88 Å (O–Li, the film's atom first); contacts within 1.17 times their covalent radii and 0.7 Å of both atoms' shortest: O–Li 7.4 per nm² at 1.88–2.02 Å, Zr–F 5.9 per nm² at 2.23–2.31 Å", "structure": {"cell_A": [[0.0, 4.905, 0.0], [-13.832, 0.0, 0.0], [0.0, 0.0, 53.76]], "symbols": "F F Li Zr F F Li F F F F Li Zr F F Li F F F F Li Zr F F Li F F F F Li Zr F F Li F F F F Li Zr F F Li F F F F Li Zr F F Li F F F F Li Zr F F Li F F F F Li Zr F F Li F F F F Li Zr F F Li F F F F Li Zr F F Li F F F F Li Zr F F Li F F F F Li Zr F F Li F F F F Li Zr F F Li F F F F Li Zr F F Li F F F F Li Zr F F Li F F Zr O O Zr O O Zr O O Zr O O Zr O O Zr O O Zr O O Zr O O Zr O O Zr O O Zr O O Zr O O Zr O O Zr O O Zr O O Zr O O Zr O O Zr O O Zr O O Zr O O Zr O O Zr O O Zr O O Zr O O Zr O O Zr O O Zr O O Zr O O Zr O O Zr O O Zr O O Zr O O Zr O O Zr O O Zr O O Zr O O Zr O O Zr O O Zr O O Zr O O Zr O O Zr O O Zr O O Zr O O", "substrate_atoms": 135, "positions_from_the_learned_potential_A": [[-8.0, 0.96, 6.57], [-5.84, 3.94, 6.57], [-9.22, 2.46, 6.74], [-6.92, 0.0, 7.96], [-5.68, 1.6, 7.99], [-8.15, 3.3, 8.0], [-9.22, 2.46, 9.46], [-5.74, 4.09, 9.41], [-8.1, 0.81, 9.41], [-8.1, 3.27, 10.85], [-5.73, 1.64, 10.85], [-9.22, 4.91, 10.85], [-6.92, 2.45, 12.28], [-5.73, 4.09, 12.28], [-8.11, 0.82, 12.28], [-9.22, 0.0, 13.69], [-5.73, 1.63, 13.69], [-8.11, 3.27, 13.69], [-8.11, 0.82, 15.11], [-5.73, 4.09, 15.11], [-9.22, 2.45, 15.11], [-6.92, 4.91, 16.53], [-5.73, 1.64, 16.53], [-8.11, 3.27, 16.53], [-9.22, 2.45, 17.94], [-5.73, 4.09, 17.94], [-8.11, 0.82, 17.94], [-8.11, 3.27, 19.36], [-5.73, 1.63, 19.36], [-9.22, 4.91, 19.36], [-6.92, 2.45, 20.77], [-5.73, 4.09, 20.77], [-8.11, 0.82, 20.77], [-9.22, 0.01, 22.14], [-5.75, 1.61, 22.21], [-8.08, 3.28, 22.24], [-8.16, 0.84, 23.6], [-5.7, 4.01, 23.51], [-9.21, 2.48, 23.69], [-6.89, 4.82, 24.86], [-5.75, 1.55, 25.1], [-8.2, 3.32, 25.18], [-9.19, 2.25, 26.98], [-5.78, 3.88, 26.19], [-7.75, 0.69, 26.61], [-3.39, 0.96, 6.57], [-1.23, 3.94, 6.57], [-4.61, 2.46, 6.74], [-2.31, 0.0, 7.96], [-1.07, 1.6, 7.99], [-3.54, 3.3, 8.0], [-4.61, 2.46, 9.46], [-1.13, 4.09, 9.41], [-3.49, 0.81, 9.41], [-3.49, 3.27, 10.85], [-1.12, 1.64, 10.85], [-4.61, 4.91, 10.85], [-2.31, 2.45, 12.28], [-1.11, 4.09, 12.28], [-3.5, 0.82, 12.28], [-4.61, 0.0, 13.69], [-1.11, 1.63, 13.69], [-3.5, 3.27, 13.69], [-3.5, 0.82, 15.11], [-1.11, 4.09, 15.11], [-4.61, 2.45, 15.11], [-2.31, 4.91, 16.53], [-1.11, 1.64, 16.53], [-3.5, 3.27, 16.53], [-4.61, 2.45, 17.94], [-1.11, 4.09, 17.94], [-3.5, 0.82, 17.94], [-3.5, 3.27, 19.36], [-1.11, 1.63, 19.36], [-4.61, 4.91, 19.36], [-2.31, 2.45, 20.77], [-1.11, 4.09, 20.77], [-3.5, 0.82, 20.77], [-4.57, 4.89, 22.16], [-1.14, 1.65, 22.22], [-3.48, 3.25, 22.21], [-3.51, 0.76, 23.71], [-1.09, 4.13, 23.69], [-4.52, 2.42, 23.73], [-2.3, 4.89, 25.11], [-1.19, 1.65, 25.1], [-3.36, 3.2, 25.04], [-5.57, 2.29, 27.05], [-0.92, 4.29, 26.59], [-3.63, 0.42, 26.61], [-12.61, 0.96, 6.57], [-10.45, 3.94, 6.57], [-0.0, 2.46, 6.74], [-11.53, 0.0, 7.96], [-10.29, 1.6, 7.99], [-12.76, 3.3, 8.0], [-0.0, 2.46, 9.46], [-10.35, 4.09, 9.41], [-12.71, 0.81, 9.41], [-12.71, 3.27, 10.85], [-10.34, 1.64, 10.85], [-0.0, 4.91, 10.85], [-11.53, 2.45, 12.28], [-10.34, 4.09, 12.28], [-12.72, 0.82, 12.28], [0.0, 0.0, 13.69], [-10.34, 1.63, 13.69], [-12.72, 3.27, 13.69], [-12.72, 0.82, 15.11], [-10.34, 4.09, 15.11], [0.0, 2.45, 15.11], [-11.53, 4.91, 16.53], [-10.34, 1.64, 16.53], [-12.72, 3.27, 16.53], [0.0, 2.45, 17.94], [-10.34, 4.09, 17.94], [-12.72, 0.82, 17.94], [-12.72, 3.27, 19.36], [-10.34, 1.63, 19.36], [0.0, 4.91, 19.36], [-11.53, 2.45, 20.77], [-10.34, 4.09, 20.77], [-12.72, 0.82, 20.77], [-0.04, 0.01, 22.15], [-10.37, 1.65, 22.25], [-12.7, 3.3, 22.19], [-12.74, 0.91, 23.5], [-10.27, 4.1, 23.61], [-0.09, 2.47, 23.68], [-11.53, 0.13, 24.87], [-10.19, 1.6, 25.22], [-12.67, 3.38, 25.01], [-13.21, 2.7, 26.76], [-10.73, 4.23, 26.6], [-12.67, 1.06, 26.19], [-7.51, 4.76, 46.92], [-9.24, 1.07, 47.19], [-9.24, 3.55, 47.19], [-9.23, 2.31, 45.45], [-7.51, 3.55, 45.28], [-7.51, 1.06, 45.28], [-7.51, 4.76, 43.37], [-9.24, 1.11, 43.44], [-9.24, 3.52, 43.44], [-9.24, 2.31, 41.59], [-7.51, 3.56, 41.59], [-7.51, 1.06, 41.59], [-7.51, 4.76, 39.74], [-9.24, 1.11, 39.74], [-9.24, 3.51, 39.74], [-9.24, 2.31, 37.88], [-7.51, 3.56, 37.88], [-7.51, 1.06, 37.88], [-7.51, 4.76, 36.03], [-9.24, 1.11, 36.03], [-9.24, 3.51, 36.03], [-9.24, 2.31, 34.18], [-7.51, 3.56, 34.18], [-7.51, 1.06, 34.18], [-7.51, 4.75, 32.37], [-9.2, 1.12, 32.33], [-9.27, 3.52, 32.32], [-9.24, 2.3, 30.34], [-7.53, 3.59, 30.51], [-7.49, 1.09, 30.41], [-7.49, 4.8, 28.76], [-9.35, 1.07, 28.59], [-9.11, 3.49, 28.53], [-10.96, 4.76, 46.92], [-12.69, 1.07, 47.19], [-12.69, 3.55, 47.19], [-12.69, 2.31, 45.45], [-10.96, 3.55, 45.28], [-10.96, 1.06, 45.28], [-10.96, 4.76, 43.37], [-12.69, 1.11, 43.44], [-12.69, 3.52, 43.44], [-12.69, 2.31, 41.59], [-10.96, 3.56, 41.59], [-10.96, 1.06, 41.59], [-10.96, 4.76, 39.74], [-12.69, 1.11, 39.74], [-12.69, 3.51, 39.74], [-12.69, 2.31, 37.88], [-10.96, 3.56, 37.88], [-10.96, 1.06, 37.88], [-10.96, 4.76, 36.03], [-12.69, 1.11, 36.03], [-12.69, 3.51, 36.03], [-12.69, 2.31, 34.18], [-10.96, 3.56, 34.18], [-10.96, 1.06, 34.18], [-10.96, 4.77, 32.37], [-12.69, 1.14, 32.34], [-12.67, 3.55, 32.33], [-12.7, 2.25, 30.38], [-10.97, 3.52, 30.4], [-10.94, 1.03, 30.53], [-11.0, 4.7, 28.75], [-12.69, 1.0, 28.73], [-12.75, 3.45, 28.47], [-0.59, 4.76, 46.92], [-2.32, 1.07, 47.19], [-2.32, 3.55, 47.19], [-2.32, 2.31, 45.45], [-0.59, 3.55, 45.28], [-0.59, 1.06, 45.28], [-0.59, 4.76, 43.37], [-2.32, 1.11, 43.44], [-2.32, 3.52, 43.44], [-2.32, 2.31, 41.59], [-0.59, 3.56, 41.59], [-0.59, 1.06, 41.59], [-0.59, 4.76, 39.74], [-2.32, 1.11, 39.74], [-2.32, 3.51, 39.74], [-2.32, 2.31, 37.88], [-0.59, 3.56, 37.88], [-0.59, 1.06, 37.88], [-0.59, 4.76, 36.03], [-2.32, 1.11, 36.03], [-2.32, 3.51, 36.03], [-2.32, 2.31, 34.18], [-0.59, 3.56, 34.18], [-0.59, 1.06, 34.18], [-0.59, 4.77, 32.37], [-2.34, 1.1, 32.35], [-2.3, 3.52, 32.34], [-2.32, 2.32, 30.38], [-0.56, 3.53, 30.48], [-0.6, 1.04, 30.54], [-0.63, 4.72, 28.81], [-2.26, 1.09, 28.69], [-2.38, 3.53, 28.67], [-4.05, 4.76, 46.92], [-5.78, 1.07, 47.19], [-5.78, 3.55, 47.19], [-5.78, 2.31, 45.45], [-4.05, 3.55, 45.28], [-4.05, 1.06, 45.28], [-4.05, 4.76, 43.37], [-5.78, 1.11, 43.44], [-5.78, 3.52, 43.44], [-5.78, 2.31, 41.59], [-4.05, 3.56, 41.59], [-4.05, 1.06, 41.59], [-4.05, 4.76, 39.74], [-5.78, 1.11, 39.74], [-5.78, 3.51, 39.74], [-5.78, 2.31, 37.88], [-4.05, 3.56, 37.88], [-4.05, 1.06, 37.88], [-4.05, 4.76, 36.03], [-5.78, 1.11, 36.03], [-5.78, 3.51, 36.03], [-5.78, 2.31, 34.18], [-4.05, 3.56, 34.18], [-4.05, 1.06, 34.18], [-4.05, 4.76, 32.37], [-5.79, 1.08, 32.33], [-5.78, 3.48, 32.33], [-5.77, 2.36, 30.39], [-4.05, 3.59, 30.53], [-4.07, 1.1, 30.48], [-4.0, 4.82, 28.79], [-5.74, 1.12, 28.51], [-5.78, 3.56, 28.67]], "relaxed_positions_A": [[-8.0, 0.96, 6.57], [-5.84, 3.94, 6.57], [-9.22, 2.46, 6.74], [-6.92, 0.0, 7.96], [-5.68, 1.6, 7.99], [-8.15, 3.3, 8.0], [-9.22, 2.46, 9.46], [-5.74, 4.09, 9.41], [-8.1, 0.81, 9.41], [-8.1, 3.27, 10.85], [-5.73, 1.64, 10.85], [-9.22, 4.91, 10.85], [-6.92, 2.45, 12.28], [-5.73, 4.09, 12.28], [-8.11, 0.82, 12.28], [-9.22, 0.0, 13.69], [-5.73, 1.63, 13.69], [-8.11, 3.27, 13.69], [-8.11, 0.82, 15.11], [-5.73, 4.09, 15.11], [-9.22, 2.45, 15.11], [-6.92, 4.91, 16.53], [-5.73, 1.64, 16.53], [-8.11, 3.27, 16.53], [-9.22, 2.45, 17.94], [-5.73, 4.09, 17.94], [-8.11, 0.82, 17.94], [-8.11, 3.27, 19.36], [-5.73, 1.63, 19.36], [-9.22, 4.91, 19.36], [-6.92, 2.45, 20.77], [-5.73, 4.09, 20.77], [-8.11, 0.82, 20.77], [-9.22, 0.0, 22.16], [-5.75, 1.6, 22.19], [-8.08, 3.27, 22.22], [-8.15, 0.84, 23.58], [-5.71, 4.01, 23.49], [-9.21, 2.47, 23.71], [-6.89, 4.82, 24.86], [-5.76, 1.55, 25.07], [-8.2, 3.31, 25.16], [-9.2, 2.25, 27.0], [-5.75, 3.88, 26.15], [-7.74, 0.67, 26.61], [-3.39, 0.96, 6.57], [-1.23, 3.94, 6.57], [-4.61, 2.46, 6.74], [-2.31, 0.0, 7.96], [-1.07, 1.6, 7.99], [-3.54, 3.3, 8.0], [-4.61, 2.46, 9.46], [-1.13, 4.09, 9.41], [-3.49, 0.81, 9.41], [-3.49, 3.27, 10.85], [-1.12, 1.64, 10.85], [-4.61, 4.91, 10.85], [-2.31, 2.45, 12.28], [-1.11, 4.09, 12.28], [-3.5, 0.82, 12.28], [-4.61, 0.0, 13.69], [-1.11, 1.63, 13.69], [-3.5, 3.27, 13.69], [-3.5, 0.82, 15.11], [-1.11, 4.09, 15.11], [-4.61, 2.45, 15.11], [-2.31, 4.91, 16.53], [-1.11, 1.64, 16.53], [-3.5, 3.27, 16.53], [-4.61, 2.45, 17.94], [-1.11, 4.09, 17.94], [-3.5, 0.82, 17.94], [-3.5, 3.27, 19.36], [-1.11, 1.63, 19.36], [-4.61, 4.91, 19.36], [-2.31, 2.45, 20.77], [-1.11, 4.09, 20.77], [-3.5, 0.82, 20.77], [-4.56, 4.89, 22.18], [-1.13, 1.65, 22.2], [-3.48, 3.25, 22.19], [-3.5, 0.76, 23.7], [-1.09, 4.13, 23.69], [-4.53, 2.42, 23.74], [-2.3, 4.89, 25.13], [-1.19, 1.65, 25.08], [-3.35, 3.2, 25.01], [-5.57, 2.31, 27.08], [-0.94, 4.3, 26.58], [-3.64, 0.42, 26.6], [-12.61, 0.96, 6.57], [-10.45, 3.94, 6.57], [-0.0, 2.46, 6.74], [-11.53, 0.0, 7.96], [-10.29, 1.6, 7.99], [-12.76, 3.3, 8.0], [-0.0, 2.46, 9.46], [-10.35, 4.09, 9.41], [-12.71, 0.81, 9.41], [-12.71, 3.27, 10.85], [-10.34, 1.64, 10.85], [-0.0, 4.91, 10.85], [-11.53, 2.45, 12.28], [-10.34, 4.09, 12.28], [-12.72, 0.82, 12.28], [0.0, 0.0, 13.69], [-10.34, 1.63, 13.69], [-12.72, 3.27, 13.69], [-12.72, 0.82, 15.11], [-10.34, 4.09, 15.11], [0.0, 2.45, 15.11], [-11.53, 4.91, 16.53], [-10.34, 1.64, 16.53], [-12.72, 3.27, 16.53], [0.0, 2.45, 17.94], [-10.34, 4.09, 17.94], [-12.72, 0.82, 17.94], [-12.72, 3.27, 19.36], [-10.34, 1.63, 19.36], [0.0, 4.91, 19.36], [-11.53, 2.45, 20.77], [-10.34, 4.09, 20.77], [-12.72, 0.82, 20.77], [-0.04, 0.01, 22.18], [-10.36, 1.64, 22.23], [-12.7, 3.3, 22.18], [-12.73, 0.91, 23.49], [-10.29, 4.08, 23.59], [-0.09, 2.47, 23.71], [-11.54, 0.11, 24.87], [-10.2, 1.6, 25.2], [-12.68, 3.36, 25.01], [-13.21, 2.67, 26.78], [-10.72, 4.24, 26.6], [-12.69, 1.04, 26.17], [-7.51, 4.76, 46.95], [-9.24, 1.08, 47.22], [-9.24, 3.55, 47.22], [-9.24, 2.31, 45.48], [-7.51, 3.55, 45.31], [-7.51, 1.06, 45.31], [-7.51, 4.77, 43.4], [-9.24, 1.11, 43.47], [-9.24, 3.52, 43.47], [-9.24, 2.31, 41.62], [-7.51, 3.56, 41.62], [-7.51, 1.06, 41.62], [-7.51, 4.77, 39.77], [-9.24, 1.11, 39.77], [-9.24, 3.52, 39.77], [-9.24, 2.31, 37.91], [-7.51, 3.56, 37.91], [-7.51, 1.06, 37.91], [-7.51, 4.77, 36.06], [-9.24, 1.11, 36.06], [-9.24, 3.52, 36.06], [-9.24, 2.31, 34.2], [-7.51, 3.56, 34.2], [-7.51, 1.06, 34.2], [-7.52, 4.76, 32.39], [-9.2, 1.12, 32.34], [-9.28, 3.51, 32.33], [-9.24, 2.31, 30.36], [-7.53, 3.6, 30.52], [-7.5, 1.1, 30.42], [-7.49, 4.8, 28.77], [-9.35, 1.08, 28.58], [-9.11, 3.5, 28.54], [-10.97, 4.76, 46.95], [-12.7, 1.08, 47.22], [-12.7, 3.55, 47.22], [-12.69, 2.31, 45.48], [-10.97, 3.55, 45.31], [-10.97, 1.06, 45.31], [-10.97, 4.77, 43.4], [-12.7, 1.11, 43.47], [-12.7, 3.52, 43.47], [-12.7, 2.31, 41.62], [-10.97, 3.56, 41.62], [-10.97, 1.06, 41.62], [-10.97, 4.77, 39.77], [-12.7, 1.11, 39.77], [-12.7, 3.52, 39.77], [-12.7, 2.31, 37.91], [-10.97, 3.56, 37.91], [-10.97, 1.06, 37.91], [-10.97, 4.77, 36.06], [-12.7, 1.11, 36.06], [-12.7, 3.52, 36.06], [-12.7, 2.31, 34.2], [-10.97, 3.56, 34.2], [-10.97, 1.06, 34.2], [-10.96, 4.78, 32.39], [-12.7, 1.15, 32.35], [-12.67, 3.55, 32.35], [-12.7, 2.25, 30.41], [-10.98, 3.52, 30.4], [-10.94, 1.02, 30.54], [-11.01, 4.71, 28.76], [-12.69, 1.02, 28.73], [-12.75, 3.48, 28.45], [-0.59, 4.76, 46.95], [-2.32, 1.08, 47.22], [-2.32, 3.55, 47.22], [-2.32, 2.31, 45.48], [-0.59, 3.55, 45.31], [-0.59, 1.06, 45.31], [-0.59, 4.77, 43.4], [-2.32, 1.11, 43.47], [-2.32, 3.52, 43.47], [-2.32, 2.31, 41.62], [-0.59, 3.56, 41.62], [-0.59, 1.06, 41.62], [-0.59, 4.77, 39.77], [-2.32, 1.11, 39.77], [-2.32, 3.52, 39.77], [-2.32, 2.31, 37.91], [-0.59, 3.56, 37.91], [-0.59, 1.06, 37.91], [-0.59, 4.77, 36.06], [-2.32, 1.11, 36.06], [-2.32, 3.52, 36.06], [-2.32, 2.31, 34.2], [-0.59, 3.56, 34.2], [-0.59, 1.06, 34.2], [-0.6, 4.77, 32.39], [-2.34, 1.11, 32.37], [-2.3, 3.52, 32.35], [-2.32, 2.32, 30.39], [-0.55, 3.54, 30.49], [-0.61, 1.04, 30.55], [-0.63, 4.72, 28.81], [-2.26, 1.1, 28.68], [-2.37, 3.53, 28.67], [-4.05, 4.76, 46.95], [-5.78, 1.08, 47.22], [-5.78, 3.55, 47.22], [-5.78, 2.31, 45.48], [-4.05, 3.55, 45.31], [-4.05, 1.06, 45.31], [-4.05, 4.77, 43.4], [-5.78, 1.11, 43.47], [-5.78, 3.52, 43.47], [-5.78, 2.31, 41.62], [-4.05, 3.56, 41.62], [-4.05, 1.06, 41.62], [-4.05, 4.77, 39.77], [-5.78, 1.11, 39.77], [-5.78, 3.52, 39.77], [-5.78, 2.31, 37.91], [-4.05, 3.56, 37.91], [-4.05, 1.06, 37.91], [-4.05, 4.77, 36.06], [-5.78, 1.11, 36.06], [-5.78, 3.52, 36.06], [-5.78, 2.31, 34.2], [-4.05, 3.56, 34.2], [-4.05, 1.06, 34.2], [-4.05, 4.77, 32.39], [-5.8, 1.08, 32.34], [-5.78, 3.48, 32.35], [-5.78, 2.37, 30.41], [-4.06, 3.6, 30.53], [-4.07, 1.1, 30.49], [-4.01, 4.82, 28.79], [-5.74, 1.11, 28.52], [-5.78, 3.55, 28.66]], "largest_force_eV_per_A": 0.05}, "notes_on_the_results": {"warnings": ["In the slab of ZrO₂, the elements' potentials have shifted from the bulk's by amounts that differ by 0.43 eV, and their mean places its edges.", "The crystals have begun to react or mix, and the values include that. These atoms have lost at least half of their shortest bonds to their own crystal, and are bonded to the other: 1 Li of Li₂ZrF₆ (from F to O) and 1 F of Li₂ZrF₆ (from Li to Zr)."]}, "run_times": ["structure search with the learned potential PET-MAD and D3 (267 atoms): 635 s on 16 vCPUs (Intel Xeon).", "r²SCAN+rVV10 potentials and edges of a bulk crystal in our DFT code, 2 runs (3 to 9 atoms): 3 to 6 s each on 16 vCPUs (AMD EPYC).", "HSE06 band edges of a bulk crystal in our DFT code, 2 runs (3 to 9 atoms): 6 to 7 s each on 16 vCPUs (AMD EPYC, Intel Xeon).", "r²SCAN+rVV10 relaxation of a slab in our DFT code, 3 runs (132 to 267 atoms): 128 to 941 s each on 16 vCPUs (AMD EPYC, Intel Xeon).", "r²SCAN+rVV10 single point of a slab in our DFT code, 3 runs (132 to 267 atoms): 34 to 242 s each on 16 vCPUs (AMD EPYC, Intel Xeon)."]}